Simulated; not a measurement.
{"formula": "Ru2As3", "space_group": "C2/m", "property": "plasma frequency and Fermi velocity", "method": {"name": "r²SCAN", "program": "The DFT code and BoltzTraP2 26.3.1", "known_error": "In our tests on 28 metals, its plasma frequencies missed the measured ones by 13% in the median and were mostly too high, most of all in the magnets Fe and FeSn, at 1.7 and 2.6 times the measured."}, "notes": ["BoltzTraP2 interpolated the bands from 321 irreducible k-points. The sums over the Fermi surface are at 300 K, without spin–orbit coupling. The plasma frequency is Drude's, unscreened. All electrons are taken to have one mean free path λ, which isn't calculated. Correlations that make electrons heavier are left out."], "structure": {"cell": {"a": 12.125, "b": 3.618, "c": 8.817, "beta": 121.59}, "sites": [["Ru", "4i", 0.1395, 0, 0.356], ["Ru", "4i", 0.2485, 0, 0.1313], ["As", "4i", 0.0951, 0, 0.8154], ["As", "4i", 0.3806, 0, 0.4651], ["As", "4i", 0.3904, 0, 0.8599]], "relaxed_in": "r²SCAN", "starting_structure": "a guess, made by putting other elements into another crystal's structure, and relaxing or resizing it with learned potentials"}, "values": {"plasma_frequency_eV": 2.8, "rms_fermi_velocity_1e5_m_per_s": 3.89, "resistivity_times_mean_free_path_1e-16_ohm_m2": 26.2, "lowest_plasma_frequency_eV": 2.02, "highest_plasma_frequency_eV": 3.37, "resistivity_times_mean_free_path_along_best_axis_1e-16_ohm_m2": 18.3, "resistivity_times_mean_free_path_along_worst_axis_1e-16_ohm_m2": 43.6}, "ground_state": {"method": "r²SCAN", "program": "dft", "energy_above_hull_meV_per_atom": 92, "magnetic_order": "none"}, "notes_on_the_results": {"notes": ["The plasma frequency is 3.37 eV along b, 2.86 at 3° from c and 2.02 at 3° from the normal to the bc plane, with a root mean square of 2.80. On their own k-mesh, these sums have 0.33 states per eV and atom at the Fermi level.", "The resistivity times λ is 18.3 × 10⁻¹⁶ Ω m² along b, 27.1 at 7° from c and 43.6 at 7° from the normal to the bc plane, with a harmonic mean of 26.2."]}, "run_times": {"this_property": ["r²SCAN single point with band energies, 3 runs (10 atoms, 288 k-points): from 12 s (bands at 137 k-points) to 27 s (bands at 320 k-points) on 16 vCPUs (Intel Xeon), summing to 57 s.", "BoltzTraP2, band interpolation and Boltzmann transport, 2 runs (10 atoms, 4 bands): 3 s (137 irreducible k-points) and 3 s (321 irreducible k-points) on 4 vCPUs (AMD EPYC).", "Together these used 16 vCPU-minutes."]}}